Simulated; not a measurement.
{"material": "P4₂/mbc PdSe(100) on P4/nmm LaOF(101)", "family": "junctions of semiconductors and insulators", "design": {"substrate": "LaOF", "film": "PdSe", "fit": 1}, "method": "One abrupt interface between two stoichiometric slabs in vacuum, at 0 K, with the film strained to the substrate. Indices are on the axes of each space group's standard setting. Each crystal was relaxed beforehand in r²SCAN+rVV10 in VASP. The learned potential PET-MAD ranked its faces and endings, and with D3 chose the arrangement, and but for magnetic metals and some other magnets set the film's thinning and inner displacements and each slab's far face, which DFT holds as they are. r²SCAN+rVV10 in our DFT code (PAW, 480 eV, dipole correction) relaxed up to 6 Å on each side of the interface, and the same atoms of each slab alone, for up to three pairs of endings. The values are those of the pair with the highest work of separation less the cost of its two cuts, which is the potential's less what the bare slabs gain in DFT. Band edges are those of the unstrained bulk crystals in HSE06, plus any spin–orbit shift from r²SCAN in VASP, lined up by the atoms' potentials in each slab's middle, and followed to the interface along any field there.", "check_against_measurements": {"summary": "The valence offsets were compared with published measurements on 103 pairs, whatever face was measured, and the conduction offsets on 40, many of them derived from measured gaps. They were 0.91 and 0.93 eV off (root mean square). Half of the valence offsets were within 0.38 eV, but 19 missed by over 1 eV, and the worst by 3.9 eV. Sorted afterwards, those with a face that is said to be made neutral by a partly filled plane, or with a warning of a field, did no better than predicting no change, and those with a gap of over 6 eV were about 1.2 eV off. The work and the dipole are unchecked. About a fifth of the library was added after this comparison: most of its magnets, ordered alloys and semimetals, every crystal of over 24 atoms, and those with Pr, Nd or a noble gas.", "properties": {"valence offset": {"bar": "missed, with a mean error in a change of 0.92 eV, against a bar of 0.35 and 1.76 for predicting no change", "least_change_taken_as_resolved": "0.95 eV"}, "conduction offset": {"bar": "missed, with a mean error in a change of 0.70 eV, against a bar of 0.35 and 1.42 for predicting no change", "least_change_taken_as_resolved": "0.95 eV"}}}, "warnings": ["Only those faces of PdSe that have small cells were tried, so it may have one of lower energy.", "Nothing tests how far the two crystals would react in time, or whether this interface could be grown. Other faces, endings or oxygen contents can give very different values."], "caution": "Some of these results are doubtful; see the notes after them.", "substrate": {"formula": "LaOF", "space_group": "P4/nmm", "lattice_lengths_A": [4.059, 4.059, 5.797], "face": "(101)", "cells_in_the_ending": 1, "outer_planes_before_relaxing": "OF, La₂ at 0.8 Å, OF at 1.7 Å", "on_the_relaxed_bare_face": "each element's outermost atom lies at a depth of 0.0 Å for O, 0.0 Å for F and 0.7 Å for La", "hse06_gap_eV": 6.39, "r2scan_rvv10_gap_without_spin_orbit_coupling_eV": 5.02, "spin_orbit_coupling_included": true, "bare_ionisation_energy_eV": 6.68, "bare_electron_affinity_eV": 0.29}, "film": {"formula": "PdSe", "space_group": "P4_2/mbc", "lattice_lengths_A": [11.649, 11.649, 7.026], "face": "(100)", "cells_in_the_ending": 1, "outer_planes_before_relaxing": "Pd, Se₂ at 0.6 Å, Pd₂ at 1.1 Å, Pd₂Se₄ at 1.5 Å", "on_the_relaxed_bare_face": "each element's outermost atom lies at a depth of 0.0 Å for Se and 0.1 Å for Pd", "note": "The lattice lengths are the unstrained crystal's, and the bare levels the strained film's.", "hse06_gap_eV": 0.91, "r2scan_rvv10_gap_without_spin_orbit_coupling_eV": 0.36, "spin_orbit_coupling_included": true, "bare_ionisation_energy_eV": 5.95, "bare_electron_affinity_eV": 5.04}, "fit": "1 cell of PdSe(100) on 3 of LaOF(101), with [001] along [10-1], in 86.2 Å² and 204 atoms; the film is strained by +4.5% and +0.7% in the plane and −1.8% along its normal", "values": {"valence_offset_eV": 1.53, "conduction_offset_eV": -3.95, "work_of_separation_J_per_m2": 0.76, "shortest_distance_across_A": 2.1, "interface_dipole_eV": 0.8, "alignment": "straddling (type I), with the lower conduction edge in PdSe and the higher valence edge in PdSe"}, "standard_errors": {"work_of_separation_J_per_m2": 0.03, "valence_offset_eV": 0.11, "conduction_offset_eV": 0.11, "interface_dipole_eV": 0.15, "shortest_distance_across_A": 0.04}, "definitions": {"valence_offset_eV": "The film's valence edge less the substrate's.", "conduction_offset_eV": "The film's conduction edge less the substrate's.", "work_of_separation_J_per_m2": "The energy to part the interface into two relaxed slabs, with the film still strained.", "shortest_distance_across_A": "The shortest distance between an atom of the substrate and one of the film.", "interface_dipole_eV": "How far joining raises the film's levels against the substrate's, from where a common vacuum level puts them.", "standard_errors": "Rough allowances for tied endings, a field in a slab, charge in r²SCAN's bands or a semimetal's gap on the k-mesh. They aren't statistical, and leave out the method's own error."}, "search": ["the learned potential PET-MAD, with D3's dispersion, relaxed 32 placings of 2 pairs of endings, and has a work of separation of 0.86 J/m² for this one", "LaOF ends, before relaxing and in one cell of its face, in OF, La₂ at 0.8 Å, OF at 1.7 Å", "PdSe ends, before relaxing and in one cell of its face, in Pd, Se₂ at 0.6 Å, Pd₂ at 1.1 Å, Pd₂Se₄ at 1.5 Å"], "other_endings": ["in the same DFT with PdSe ending in Pd, Pd₂Se₄ at 0.7 Å, Pd₂ at 1.1 Å, Se₂ at 1.5 Å, which ranks 0.04 J/m² behind: valence offset +1.75 eV, conduction offset −3.73 eV, dipole +1.11 eV and work of separation 0.69 J/m², with a bare ionisation energy of 6.04 eV for PdSe and Pd–O nearest across (its joined cell's furthest atom, of Pd, moved 1.95 Å; less sure, for next to no gap in the joined cell, a rearranged joined cell and a rearranged bare slab)", "another pair of endings ties with the first, in this ranking or in the potential's alone, so its values could have come first"], "bonding": "shortest distance across 2.10 Å (Pd–O, the film's atom first); contacts within 1.17 times their covalent radii and 0.7 Å of both atoms' shortest: Pd–O 2.3 per nm² at 2.10–2.15 Å, Se–La 9.3 per nm² at 3.24–3.81 Å, Pd–La 2.3 per nm² at 3.41–3.62 Å", "structure": {"cell_A": [[0.0, 7.077, 0.0], [-12.176, 0.0, 0.0], [0.0, 0.0, 56.0]], "symbols": "O F La La O F O F La La O F O F La La O F O F La La O F O F La La O F O F La La O F O F La La O F O F La La O F O F La La O F O F La La O F O F La La O F O F La La O F O F La La O F O F La La O F O F La La O F O F La La O F O F La La O F O F La La O F Pd Se Se Pd Pd Pd Pd Se Se Se Se Pd Pd Se Se Se Se Pd Pd Pd Pd Se Se Pd Pd Se Se Pd Pd Pd Pd Se Se Se Se Pd Pd Se Se Se Se Pd Pd Pd Pd Se Se Pd Pd Se Se Pd Pd Pd Pd Se Se Se Se Pd Pd Se Se Se Se Pd Pd Pd Pd Se Se Pd Pd Se Se Pd Pd Pd Pd Se Se Se Se Pd Pd Se Se Se Se Pd Pd Pd Pd Se Se Pd", "substrate_atoms": 108, "positions_from_the_learned_potential_A": [[-6.09, 1.32, 7.52], [-8.11, 4.91, 7.54], [-8.11, 0.35, 8.2], [-6.09, 3.52, 8.41], [-8.12, 2.5, 9.16], [-6.09, 6.05, 9.19], [-6.09, 3.67, 10.78], [-8.11, 0.15, 10.76], [-8.12, 2.65, 11.51], [-6.09, 5.86, 11.73], [-8.12, 4.84, 12.46], [-6.09, 1.3, 12.46], [-6.09, 6.01, 14.12], [-8.12, 2.47, 14.12], [-8.12, 4.98, 14.84], [-6.09, 1.12, 15.07], [-8.12, 0.09, 15.79], [-6.09, 3.63, 15.79], [-6.09, 1.26, 17.45], [-8.12, 4.8, 17.45], [-8.12, 0.23, 18.17], [-6.09, 3.45, 18.39], [-8.12, 2.42, 19.11], [-6.09, 5.96, 19.11], [-6.09, 3.58, 20.77], [-8.12, 0.05, 20.77], [-8.11, 2.56, 21.51], [-6.07, 5.77, 21.75], [-8.08, 4.76, 22.45], [-6.06, 1.2, 22.43], [-6.02, 5.98, 24.11], [-8.01, 2.32, 24.0], [-8.13, 4.88, 24.82], [-6.06, 1.02, 25.05], [-8.15, 0.03, 25.58], [-6.05, 3.51, 25.49], [-2.03, 1.32, 7.52], [-4.05, 4.91, 7.54], [-4.06, 0.35, 8.2], [-2.03, 3.52, 8.41], [-4.06, 2.5, 9.16], [-2.03, 6.05, 9.19], [-2.03, 3.67, 10.78], [-4.06, 0.15, 10.76], [-4.06, 2.65, 11.51], [-2.03, 5.86, 11.73], [-4.06, 4.84, 12.46], [-2.03, 1.3, 12.46], [-2.03, 6.01, 14.12], [-4.06, 2.47, 14.12], [-4.06, 4.98, 14.84], [-2.03, 1.12, 15.07], [-4.06, 0.09, 15.79], [-2.03, 3.63, 15.79], [-2.03, 1.26, 17.45], [-4.06, 4.8, 17.45], [-4.06, 0.23, 18.17], [-2.03, 3.45, 18.39], [-4.06, 2.42, 19.11], [-2.03, 5.96, 19.11], [-2.03, 3.58, 20.77], [-4.06, 0.05, 20.77], [-4.05, 2.55, 21.52], [-2.05, 5.79, 21.77], [-4.06, 4.7, 22.49], [-2.04, 1.2, 22.44], [-2.13, 5.98, 24.12], [-4.05, 2.23, 24.08], [-4.05, 4.86, 24.9], [-1.99, 1.02, 25.15], [-4.09, 7.06, 26.1], [-2.08, 3.53, 25.51], [-10.15, 1.32, 7.52], [-12.17, 4.91, 7.54], [-12.17, 0.35, 8.2], [-10.15, 3.52, 8.41], [-12.17, 2.5, 9.16], [-10.15, 6.05, 9.19], [-10.15, 3.67, 10.78], [-12.17, 0.15, 10.76], [-0.0, 2.65, 11.51], [-10.15, 5.86, 11.73], [0.0, 4.84, 12.46], [-10.15, 1.3, 12.46], [-10.15, 6.01, 14.12], [0.0, 2.47, 14.12], [0.0, 4.98, 14.84], [-10.15, 1.12, 15.07], [0.0, 0.09, 15.79], [-10.15, 3.63, 15.79], [-10.15, 1.26, 17.45], [0.0, 4.8, 17.45], [0.0, 0.23, 18.17], [-10.15, 3.45, 18.39], [0.0, 2.42, 19.11], [-10.15, 5.96, 19.11], [-10.15, 3.58, 20.77], [0.0, 0.05, 20.77], [-0.02, 2.58, 21.52], [-10.16, 5.78, 21.73], [-0.04, 4.78, 22.46], [-10.16, 1.24, 22.4], [-10.13, 5.96, 24.0], [-0.12, 2.38, 24.0], [-0.01, 4.93, 24.86], [-10.19, 1.04, 24.93], [-12.16, 0.08, 25.49], [-10.15, 3.51, 25.05], [-1.65, 0.37, 48.29], [-3.96, 5.52, 48.47], [-3.95, 2.24, 48.48], [-2.07, 3.89, 48.07], [-5.79, 3.88, 47.83], [-9.87, 5.31, 47.77], [-9.86, 2.47, 47.78], [-7.48, 2.06, 47.94], [-7.48, 5.7, 47.93], [-0.25, 2.25, 47.81], [-0.26, 5.55, 47.81], [-3.88, 0.35, 46.85], [-6.93, 0.35, 46.23], [-10.26, 5.6, 45.42], [-10.27, 2.18, 45.42], [-3.09, 5.72, 45.26], [-3.09, 2.06, 45.26], [-0.56, 2.32, 45.35], [-0.56, 5.47, 45.34], [-4.79, 3.89, 45.12], [-8.57, 3.89, 45.02], [-6.67, 2.3, 44.68], [-6.66, 5.48, 44.67], [-9.68, 0.36, 43.99], [-3.59, 0.35, 43.56], [-0.57, 2.34, 42.88], [-0.56, 5.46, 42.88], [-2.5, 3.9, 42.54], [-10.85, 3.9, 42.38], [-6.68, 5.61, 42.22], [-6.68, 2.15, 42.22], [-9.19, 5.8, 42.2], [-9.19, 1.97, 42.19], [-4.18, 2.17, 42.05], [-4.17, 5.65, 42.04], [-0.86, 0.37, 41.4], [-9.77, 0.35, 40.43], [-6.45, 5.63, 39.77], [-6.45, 2.15, 39.79], [-1.44, 2.0, 39.63], [-1.44, 5.82, 39.64], [-3.95, 2.19, 39.61], [-3.95, 5.63, 39.6], [-11.95, 3.9, 39.45], [-8.13, 3.89, 39.3], [-10.05, 5.46, 38.95], [-10.07, 2.33, 38.95], [-7.04, 0.37, 38.27], [-0.95, 0.37, 37.84], [-3.96, 5.45, 37.16], [-3.98, 2.33, 37.16], [-2.04, 3.89, 36.82], [-5.87, 3.9, 36.67], [-10.04, 5.64, 36.51], [-10.04, 2.19, 36.5], [-7.53, 2.0, 36.48], [-7.53, 5.83, 36.48], [-0.36, 2.15, 36.32], [-0.36, 5.63, 36.33], [-3.68, 0.35, 35.69], [-6.94, 0.37, 34.71], [-10.27, 5.65, 34.07], [-10.27, 2.17, 34.06], [-3.1, 5.8, 33.92], [-3.1, 1.97, 33.92], [-0.59, 2.16, 33.89], [-0.59, 5.61, 33.89], [-4.76, 3.89, 33.73], [-8.59, 3.91, 33.58], [-6.67, 2.34, 33.23], [-6.65, 5.46, 33.23], [-9.68, 0.36, 32.56], [-3.59, 0.36, 32.11], [-0.58, 2.34, 31.44], [-0.57, 5.5, 31.42], [-2.45, 3.95, 31.0], [-10.86, 3.91, 31.03], [-6.65, 5.59, 30.76], [-6.65, 2.36, 30.84], [-9.16, 5.75, 30.86], [-9.16, 2.07, 30.9], [-4.16, 2.24, 30.7], [-4.15, 5.68, 30.49], [-0.87, 0.39, 29.89], [-9.96, 0.39, 29.3], [-6.59, 5.91, 28.29], [-6.43, 2.44, 28.46], [-1.52, 2.05, 28.22], [-1.54, 5.92, 28.08], [-3.97, 1.97, 28.31], [-4.03, 6.23, 28.12], [-12.12, 3.98, 28.28], [-8.3, 4.06, 28.06], [-10.27, 5.57, 27.7], [-10.19, 2.36, 27.83], [-7.85, 0.78, 27.55]], "relaxed_positions_A": [[-6.09, 1.32, 7.52], [-8.11, 4.91, 7.54], [-8.11, 0.35, 8.2], [-6.09, 3.52, 8.41], [-8.12, 2.5, 9.16], [-6.09, 6.05, 9.19], [-6.09, 3.67, 10.78], [-8.11, 0.15, 10.76], [-8.12, 2.65, 11.51], [-6.09, 5.86, 11.73], [-8.12, 4.84, 12.46], [-6.09, 1.3, 12.46], [-6.09, 6.01, 14.12], [-8.12, 2.47, 14.12], [-8.12, 4.98, 14.84], [-6.09, 1.12, 15.07], [-8.12, 0.09, 15.79], [-6.09, 3.63, 15.79], [-6.09, 1.26, 17.45], [-8.12, 4.8, 17.45], [-8.12, 0.23, 18.17], [-6.09, 3.45, 18.39], [-8.12, 2.42, 19.11], [-6.09, 5.96, 19.11], [-6.09, 3.58, 20.77], [-8.12, 0.05, 20.77], [-8.11, 2.55, 21.49], [-6.07, 5.77, 21.72], [-8.08, 4.75, 22.45], [-6.06, 1.19, 22.44], [-6.02, 5.97, 24.12], [-8.01, 2.3, 24.01], [-8.13, 4.86, 24.78], [-6.06, 1.01, 25.01], [-8.16, 0.03, 25.63], [-6.05, 3.48, 25.53], [-2.03, 1.32, 7.52], [-4.05, 4.91, 7.54], [-4.06, 0.35, 8.2], [-2.03, 3.52, 8.41], [-4.06, 2.5, 9.16], [-2.03, 6.05, 9.19], [-2.03, 3.67, 10.78], [-4.06, 0.15, 10.76], [-4.06, 2.65, 11.51], [-2.03, 5.86, 11.73], [-4.06, 4.84, 12.46], [-2.03, 1.3, 12.46], [-2.03, 6.01, 14.12], [-4.06, 2.47, 14.12], [-4.06, 4.98, 14.84], [-2.03, 1.12, 15.07], [-4.06, 0.09, 15.79], [-2.03, 3.63, 15.79], [-2.03, 1.26, 17.45], [-4.06, 4.8, 17.45], [-4.06, 0.23, 18.17], [-2.03, 3.45, 18.39], [-4.06, 2.42, 19.11], [-2.03, 5.96, 19.11], [-2.03, 3.58, 20.77], [-4.06, 0.05, 20.77], [-4.05, 2.54, 21.5], [-2.05, 5.79, 21.74], [-4.06, 4.71, 22.49], [-2.04, 1.19, 22.45], [-2.13, 5.97, 24.13], [-4.05, 2.23, 24.1], [-4.05, 4.84, 24.86], [-1.98, 1.01, 25.12], [-4.08, 7.05, 26.16], [-2.08, 3.52, 25.55], [-10.15, 1.32, 7.52], [-12.17, 4.91, 7.54], [-12.17, 0.35, 8.2], [-10.15, 3.52, 8.41], [-12.17, 2.5, 9.16], [-10.15, 6.05, 9.19], [-10.15, 3.67, 10.78], [-12.17, 0.15, 10.76], [-0.0, 2.65, 11.51], [-10.15, 5.86, 11.73], [0.0, 4.84, 12.46], [-10.15, 1.3, 12.46], [-10.15, 6.01, 14.12], [0.0, 2.47, 14.12], [0.0, 4.98, 14.84], [-10.15, 1.12, 15.07], [0.0, 0.09, 15.79], [-10.15, 3.63, 15.79], [-10.15, 1.26, 17.45], [0.0, 4.8, 17.45], [0.0, 0.23, 18.17], [-10.15, 3.45, 18.39], [0.0, 2.42, 19.11], [-10.15, 5.96, 19.11], [-10.15, 3.58, 20.77], [0.0, 0.05, 20.77], [-0.02, 2.56, 21.5], [-10.15, 5.78, 21.69], [-0.04, 4.78, 22.45], [-10.16, 1.23, 22.4], [-10.13, 5.96, 24.0], [-0.12, 2.37, 24.01], [-0.0, 4.92, 24.82], [-10.2, 1.03, 24.9], [-12.16, 0.07, 25.52], [-10.15, 3.5, 25.07], [-1.63, 0.4, 48.36], [-3.94, 5.55, 48.55], [-3.93, 2.27, 48.56], [-2.06, 3.92, 48.14], [-5.77, 3.91, 47.91], [-9.86, 5.34, 47.85], [-9.85, 2.5, 47.85], [-7.46, 2.09, 48.01], [-7.46, 5.73, 48.01], [-0.23, 2.28, 47.89], [-0.25, 5.58, 47.89], [-3.86, 0.38, 46.92], [-6.92, 0.38, 46.31], [-10.25, 5.63, 45.49], [-10.25, 2.22, 45.49], [-3.07, 5.75, 45.33], [-3.07, 2.09, 45.34], [-0.54, 2.35, 45.42], [-0.54, 5.5, 45.42], [-4.77, 3.92, 45.19], [-8.55, 3.92, 45.09], [-6.65, 2.33, 44.75], [-6.65, 5.51, 44.75], [-9.66, 0.39, 44.07], [-3.57, 0.38, 43.63], [-0.56, 2.37, 42.96], [-0.54, 5.49, 42.95], [-2.48, 3.94, 42.61], [-10.83, 3.93, 42.46], [-6.66, 5.64, 42.29], [-6.66, 2.18, 42.3], [-9.17, 5.83, 42.27], [-9.17, 2.0, 42.27], [-4.16, 2.2, 42.13], [-4.16, 5.68, 42.12], [-0.84, 0.4, 41.48], [-9.76, 0.38, 40.5], [-6.43, 5.66, 39.85], [-6.43, 2.19, 39.86], [-1.42, 2.03, 39.71], [-1.42, 5.85, 39.71], [-3.94, 2.22, 39.69], [-3.93, 5.67, 39.68], [-11.94, 3.93, 39.53], [-8.12, 3.92, 39.37], [-10.03, 5.49, 39.02], [-10.05, 2.36, 39.03], [-7.02, 0.4, 38.35], [-0.94, 0.4, 37.91], [-3.95, 5.49, 37.24], [-3.96, 2.36, 37.24], [-2.02, 3.92, 36.89], [-5.85, 3.93, 36.74], [-10.02, 5.67, 36.58], [-10.02, 2.22, 36.58], [-7.51, 2.03, 36.55], [-7.51, 5.86, 36.55], [-0.35, 2.18, 36.4], [-0.35, 5.66, 36.41], [-3.66, 0.38, 35.76], [-6.93, 0.4, 34.79], [-10.25, 5.68, 34.15], [-10.25, 2.2, 34.14], [-3.09, 5.83, 33.99], [-3.09, 2.0, 34.0], [-0.57, 2.19, 33.97], [-0.57, 5.64, 33.97], [-4.75, 3.92, 33.8], [-8.57, 3.94, 33.66], [-6.65, 2.37, 33.31], [-6.63, 5.5, 33.31], [-9.66, 0.39, 32.63], [-3.56, 0.4, 32.15], [-0.57, 2.39, 31.52], [-0.54, 5.54, 31.5], [-2.44, 3.99, 31.08], [-10.83, 3.94, 31.1], [-6.64, 5.66, 30.81], [-6.64, 2.37, 30.91], [-9.15, 5.8, 30.91], [-9.16, 2.08, 30.94], [-4.16, 2.3, 30.77], [-4.15, 5.73, 30.53], [-0.88, 0.43, 29.96], [-9.93, 0.41, 29.32], [-6.58, 5.9, 28.33], [-6.47, 2.4, 28.52], [-1.55, 2.06, 28.27], [-1.53, 5.97, 28.13], [-3.99, 2.0, 28.4], [-4.01, 6.27, 28.17], [-12.15, 4.0, 28.32], [-8.33, 4.06, 28.09], [-10.29, 5.57, 27.73], [-10.22, 2.37, 27.85], [-7.82, 0.75, 27.57]], "largest_force_eV_per_A": 0.05}, "notes_on_the_results": {"warnings": ["Alone, the slab of PdSe has states deep in its gap, as a face that isn't fully reconstructed does. Its bare levels, the dipole and the work may therefore be far from a real surface's, and so may the line-up where the crystals hardly bond.", "The joined cell has next to no gap in r²SCAN, so the offsets depend on how the states there are filled."]}, "run_times": ["structure search with the learned potential PET-MAD and D3 (204 atoms): 547 s on 16 vCPUs (AMD EPYC).", "r²SCAN+rVV10 potentials and edges of a bulk crystal in our DFT code, 2 runs (6 to 48 atoms): 4 to 15 s each on 16 vCPUs (AMD EPYC).", "HSE06 band edges of a bulk crystal in our DFT code (6 atoms): 8 s on 16 vCPUs (AMD EPYC).", "HSE06 band edges of a bulk crystal in our DFT code (48 atoms): 32 s on 60 vCPUs (AMD EPYC).", "r²SCAN+rVV10 relaxation of a slab in our DFT code, 5 runs (96 to 204 atoms): 74 to 1,687 s each on 16 vCPUs (AMD EPYC, Intel Xeon).", "r²SCAN+rVV10 single point of a slab in our DFT code, 5 runs (96 to 204 atoms): 71 to 696 s each on 16 vCPUs (AMD EPYC, Intel Xeon)."]}